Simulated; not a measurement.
{"formula": "Rb3TiF8", "space_group": "Cmcm", "property": "effective masses", "method": {"name": "r²SCAN without spin–orbit coupling or phonons, as the bare bands' conductivity masses, averaged over each edge's carriers at 300 K", "program": "The DFT code and BoltzTraP2 26.3.1"}, "notes": ["A carrier's mass is the harmonic mean over directions.", "The distance to the next band is the least at one k-point, among the states within 0.1 eV of the edge.", "A density-of-states mass is that of one band with both spins which would hold as many carriers.", "The moments are held in their order, which a real crystal may have lost at 300 K. Another order, even of nearly the same energy, can halve or double a heavy mass.", "Values are capped at 50 mₑ. A heavier mass is only rough, and the interpolation's noise can make it far too light.", "Coordinates of k are in the reciprocal axes of the conventional cell.", "The remaining notes are on the crystal's structure and ground state.", "Where the moments lie on non-metals, the gap in r²SCAN can be far narrower than a hybrid functional's.", "r²SCAN can choose the wrong magnetic order, or give one to a crystal that really has none."], "caution": "Some of these results are doubtful; see the notes after them.", "structure": {"cell": {"a": 8.239, "b": 16.106, "c": 6.836}, "sites": [["Rb", "4c", 0, 0.1931, 0.25], ["Rb", "8g", 0.2507, 0.4223, 0.25], ["Ti", "4c", 0, 0.6677, 0.25], ["F", "8f", 0, 0.0595, 0.4841], ["F", "8f", 0, 0.3377, 0.0253], ["F", "8g", 0.1583, 0.7512, 0.25], ["F", "8g", 0.1641, 0.5873, 0.25]], "relaxed_in": "r²SCAN", "starting_structure": "a guess, made by putting other elements into another crystal's structure, and relaxing or resizing it with learned potentials"}, "values": {"electron_mass_mₑ": "over 50", "electron_masses_by_direction_mₑ": {"along c": "over 50", "along a": "over 50", "along b": "over 50"}, "electron_density_of_states_mass_mₑ": 23, "effective_density_of_conduction_states_at_300_K_per_cm3": 2.9e+21, "conduction_bottom_at": "zone-boundary point k = (0, 1, 0)", "distance_to_the_next_conduction_band_of_its_spin_eV": 0.0, "distance_to_the_conduction_bottom_of_the_other_spin_eV": 2.5, "hole_mass_mₑ": 18, "hole_masses_by_direction_mₑ": {"along c": 6.0, "along a": "over 50", "along b": "over 50"}, "hole_density_of_states_mass_mₑ": 9.8, "effective_density_of_valence_states_at_300_K_per_cm3": 7.7e+20, "valence_top_at": "zone-boundary point k = (0, 1, 0)", "distance_to_the_next_valence_band_of_its_spin_eV": 0.03, "distance_to_the_valence_top_of_the_other_spin_eV": 0.41}, "ground_state": {"method": "r²SCAN", "program": "dft", "energy_above_hull_meV_per_atom": 33, "magnetic_order": "ferromagnetic", "kind_of_order_is_decided_in_this_method": false}, "notes_on_the_results": {"notes": ["Electrons, whose edge lies at the zone-boundary point k = (0, 1, 0): 600 mₑ along c, 5100 along a and 6300 along b, with a harmonic mean of 1500. Their density-of-states mass, that of one band with both spins which would hold as many carriers as all their valleys do, is 23.5 mₑ. At the edge's own wavevector, the next band of its spin lies 0.02 eV higher. Among the states within 0.1 eV of the edge, that vertical distance falls to zero. The other spin's edge lies about 2.50 eV higher.", "Holes, whose edge lies at the zone-boundary point k = (0, 1, 0): 6.00 mₑ along c, 1400 along a and 2400 along b, with a harmonic mean of 17.9. Their density-of-states mass, that of one band with both spins which would hold as many carriers as all their valleys do, is 9.78 mₑ. At the edge's own wavevector, the next band of its spin lies 0.13 eV lower. Among the states within 0.1 eV of the edge, that vertical distance falls to about 0.03 eV. The other spin's edge lies about 0.41 eV lower.", "The gap of these bands, 2.49 eV, is well under HSE06's, 4.46, so their edges may be other states than the real ones, or have other shapes.", "The remaining notes are on the crystal's structure and ground state.", "The magnetic order is undecided, since the lowest states are too close to rank with confidence.", "The gap depends on the order: in r²SCAN and on the same k-points, another state, with opposed spins and no net moment, has a gap that is 0.11 eV wider."], "on_the_method": {"known_error": "We have no test on magnets or on bands as narrow as its electrons' and holes', whose masses depend strongly on the functional, and whose real carriers often hop as small polarons."}}, "run_times": {"this_property": ["r²SCAN single point with band energies, 6 runs (24 atoms, 90 k-points, spin-polarised): from 28 s (bands at 27 k-points) to 2.2 min (bands at 320 k-points) on 16 vCPUs (Intel Xeon), summing to 7.0 min.", "BoltzTraP2, band interpolation and Boltzmann transport (24 atoms, 9 bands, 254 irreducible k-points): 5 s on 4 vCPUs (AMD EPYC).", "Together these used 1.9 vCPU-hours."]}}